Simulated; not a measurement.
{"property": "segregation of a dopant, solute or vacancy to a planar fault", "host": "ZnS", "host_structure": "zinc-blende", "fault": "intrinsic stacking fault on (1 1 1)", "guest": "Li on a site of Zn, at a charge of −1", "series": ["Guests on sites of Zn at the intrinsic stacking fault on (1 1 1) in zinc-blende ZnS"], "definition": "A segregation energy is that of the cell with the guest at a site, less that with it at the reference, 12.1 Å from the fault's middle. A negative one means that the fault binds the guest. The cell has a uniform background of opposite charge, and no free carriers. The record is for this charge alone, which needn't be the stable one. The fault is polar: in r²SCAN an electron's potential energy steps by +0.022 eV across it, as the height rises towards the cation face. So a negative guest lies 0.022 eV higher anywhere above the fault, until free carriers screen the step. Its energies are shifted to count from the crystal on the other side, with the repeated cell's own field taken out. Every method takes r²SCAN's step, so they agree more than they otherwise would.", "method": "r²SCAN, with plane waves and PAW, in a fixed periodic cell of 192 sites, in which the faults lie 25 Å apart and the guest 13.2 Å from its images. The learned potential PET-MAD, which knows no charge, relaxed 24 starts, with the guest or its neighbours pushed off each site. r²SCAN relaxed every atom, from each ideal site, shaken and without symmetry. The plane waves faded out smoothly about a cutoff of 360 eV, with Gaussian smearing of 0.01 eV, and energies are taken to zero width. The k-mesh was 2×2×1, shifted off Γ. The DFT code's search for lower electronic states ran on each final structure, and included magnetic ones. HSE06 and PBEsol repeated the main sites as single points on r²SCAN's structures, at 300 and 300 eV. The structures were scaled by 0.994 for PBEsol, which brings the pure host to that functional's own volume. There is no spin–orbit coupling, and no vibration or temperature. Neighbours are listed out to 2.85 Å, or to 1.22 times the nearest one's distance if that is more.", "known_errors": "No segregation energy has been checked against a measurement. Wider or longer cells moved ten guests' energies by 0.003 eV (3%) on average, and at most by 0.019. A search with about three times the starts, and harder shakes, changed one of 32 cases drawn at random by over 0.01 eV: an interstitial H, by 0.08. None of those guests had a lone pair.", "segregation_energy_on_the_site_nearest_the_fault's_middle_eV": {"r2SCAN": 0.005, "HSE06": 0.008, "PBEsol": 0.005}, "agreement": "Every method is within 0.01 of zero.", "lowest_site_near_the_fault": {"height_ang": -2.73, "segregation_energy_eV": {"r2SCAN": -0.004, "HSE06": -0.004, "PBEsol": -0.003}}, "sites": [{"height_ang": 0.39, "segregation_energy_eV": {"r2SCAN": 0.005, "HSE06": 0.008, "PBEsol": 0.005}, "r2SCAN": {"without_the_guest": {"stacking": "hexagonal", "neighbours_ang": "4 S at 2.337", "bader_charge_e": 0.98}, "neighbours_ang": "3 S at 2.369, 1 S at 2.377", "move_off_the_site_ang": 0.0, "bader_charge_e": 0.88, "gap_on_a_mesh_that_misses_the_band_edges_eV": 3.12}}, {"height_ang": -2.73, "segregation_energy_eV": {"r2SCAN": -0.004, "HSE06": -0.004, "PBEsol": -0.003}, "r2SCAN": {"without_the_guest": {"stacking": "hexagonal", "neighbours_ang": "4 S at 2.337", "bader_charge_e": 0.97}, "neighbours_ang": "3 S at 2.366, 1 S at 2.371", "move_off_the_site_ang": 0.01, "bader_charge_e": 0.88, "gap_on_a_mesh_that_misses_the_band_edges_eV": 3.14}}, {"height_ang": 3.51, "segregation_energy_eV": {"r2SCAN": 0.019}, "r2SCAN": {"without_the_guest": {"stacking": "cubic", "neighbours_ang": "4 S at 2.334", "bader_charge_e": 0.97}, "neighbours_ang": "3 S at 2.365, 1 S at 2.371", "move_off_the_site_ang": 0.01, "bader_charge_e": 0.88, "gap_on_a_mesh_that_misses_the_band_edges_eV": 3.12}}, {"height_ang": -5.85, "segregation_energy_eV": {"r2SCAN": -0.001}, "r2SCAN": {"without_the_guest": {"stacking": "cubic", "neighbours_ang": "4 S at 2.334", "bader_charge_e": 0.97}, "neighbours_ang": "4 S at 2.363", "move_off_the_site_ang": 0.0, "bader_charge_e": 0.88, "gap_on_a_mesh_that_misses_the_band_edges_eV": 3.17}}, {"height_ang": 9.73, "segregation_energy_eV": {"r2SCAN": 0.022}, "r2SCAN": {"without_the_guest": {"stacking": "cubic", "neighbours_ang": "4 S at 2.334", "bader_charge_e": 0.97}, "neighbours_ang": "3 S at 2.362, 1 S at 2.367", "move_off_the_site_ang": 0.0, "bader_charge_e": 0.88, "gap_on_a_mesh_that_misses_the_band_edges_eV": 3.17}}, {"height_ang": -12.07, "role": "the reference", "stands_at_eV": 0.0, "r2SCAN": {"without_the_guest": {"stacking": "cubic", "neighbours_ang": "4 S at 2.334", "bader_charge_e": 0.97}, "neighbours_ang": "3 S at 2.362, 1 S at 2.367", "move_off_the_site_ang": 0.0, "bader_charge_e": 0.88, "gap_on_a_mesh_that_misses_the_band_edges_eV": 3.19}}], "clean_fault_r2SCAN": {"energy_mJ_per_m2": 12.4, "expansion_along_the_normal_ang": 0.019, "volume_for_each_site_ang3": 19.59}, "perfect_crystal_r2SCAN": {"space_group": "F-43m (216)", "unstrained_cell_to_which_the_indices_refer": {"a_ang": 5.39, "b_ang": 5.39, "c_ang": 5.39, "alpha": 90.0, "beta": 90.0, "gamma": 90.0}, "bulk_modulus_at_fixed_shape_and_sites_GPa": 79, "unstrained_gap_eV": 2.71}, "structures_r2SCAN": {"about": "The atoms are those nearest the guest, in Å from it, with z along the fault's normal.", "cell_ang": [[11.435, -6.602, 0.0], [0.0, 13.203, 0.0], [0.0, 0.0, 24.915]], "at_a_height_of_0.39_ang": ["Li 0.000 0.000 0.000", "S 0.000 2.233 -0.790", "S -1.934 -1.116 -0.790", "S 1.933 -1.117 -0.790", "S 0.000 0.000 2.377", "Zn -1.912 -1.104 -3.078", "Zn -0.001 2.207 -3.078", "Zn 1.911 -1.104 -3.079", "Zn 1.873 3.295 -0.014", "Zn 3.789 -0.026 -0.014", "Zn -1.917 -3.270 -0.014", "Zn 1.916 -3.270 -0.014", "Zn -1.874 3.295 -0.014", "Zn -3.790 -0.026 -0.014", "Zn -1.876 -1.083 3.113", "Zn 0.000 2.165 3.113", "Zn 1.875 -1.083 3.113", "S -0.001 0.000 -3.893"], "at_the_reference": ["Li 0.000 0.000 0.000", "S 1.928 1.113 -0.790", "S 0.000 -2.226 -0.790", "S -1.928 1.113 -0.790", "S 0.000 0.000 2.367", "Zn -1.876 -1.083 3.101", "Zn 1.875 -1.082 3.101", "Zn 0.000 2.166 3.101", "Zn 1.915 1.106 -3.076", "Zn 1.915 3.268 -0.022", "Zn 3.788 0.025 -0.023", "Zn -1.873 -3.293 -0.022", "Zn 1.872 -3.293 -0.022", "Zn -3.788 0.025 -0.023", "Zn -1.916 3.268 -0.022", "Zn 0.000 -2.212 -3.076", "Zn -1.916 1.106 -3.076"]}, "run_times": ["r²SCAN relaxation of the perfect crystal, in the DFT code (2 atoms): 7 s on 8 vCPUs (AMD EPYC).", "r²SCAN relaxation of a fault, with single points of it and of the perfect crystal, in the DFT code, 2 runs (16 to 28 atoms): 29 to 82 s each on 16 vCPUs (AMD EPYC).", "a search of a guest's sites and forms on the learned potential PET-MAD (192 atoms): 65 s on 16 vCPUs (Intel Xeon).", "r²SCAN runs of the wide cell without a guest, in the DFT code, 2 runs (192 atoms): 25 to 81 s each on 16 vCPUs (AMD EPYC, Intel Xeon 6975P-C).", "r²SCAN relaxation and single point of a guest at one site, in the DFT code, 6 runs (192 atoms): 390 to 409 s each on 16 vCPUs (AMD EPYC 9755, Intel Xeon 6975P-C).", "HSE06 single points on r²SCAN's structures, in the DFT code (192 atoms): 48 s on one H100.", "PBEsol search for the perfect crystal's volume, in the DFT code (2 atoms): 4 s on 8 vCPUs (AMD EPYC).", "PBEsol single points on r²SCAN's structures, in the DFT code, 3 runs (192 atoms): 155 to 179 s each on 16 vCPUs (AMD EPYC 9755)."]}